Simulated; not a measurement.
{"title": "Zr dissolved in ordered Ta₄N₃", "series": ["Guests in ordered Ta₄N₃, on the Ta site", "Zr in conducting nitrides, on a metal's site"], "method": "Plane-wave PAW DFT in our DFT code, in a neutral periodic cell of the ideal crystal, of fixed size, at 0 K, with no zero-point energy or spin–orbit coupling. The learned potential PET-MAD-S 1.6 proposed starting structures, and gives none of the values. r²SCAN relaxed them with quicker settings: a 2×2×2 k-mesh, a smearing of 0.2 eV, coarser grids, larger cores for a host's late metals, and plane waves that fade out around 390 eV. r²SCAN's energies are single points at those structures, on a 6×6×6 mesh (interpolated from a coarser one) with that cutoff at 510 eV and a search for lower electronic and magnetic states, and are extrapolated from a smearing of 0.1 eV to none. PBEsol, RPBE and optB86b-vdW gave single points on the coarse mesh, with spin only where r²SCAN has moments and with those structures stretched to each one's own lattice, and take r²SCAN's correction for the mesh. Tantalum has 13 valence electrons.", "definitions": "A solution energy is that of putting one guest atom in the crystal, and is positive where that costs energy. The guest comes from hexagonal close-packed Zr. A removed host atom joins its own pure element (body-centred cubic Ta; N₂ gas), so energies for different sites aren't for one equilibrium. A relaxation volume is by how much the defect would swell the crystal at a fixed shape (which the bulk modulus also assumes), from the cell's pressure. The strain energy is roughly what that swelling would take off the solution energy, and hasn't been taken off.", "known_errors": "These solution energies haven't been checked against measurements. In tests, a final mesh 1.6 times as dense moved 9 solution energies by 0.03 eV on average (0.9% of their size, and 0.06 eV at most). Cells of twice the size moved 15 solution energies by 0.05 eV on average (1.4% of their size, and 0.19 eV at most). VASP in our DFT code's place moved 9 solution energies by 0.01 eV on average (0.3% of their size, and 0.03 eV at most).", "host": {"name": "ordered Ta₄N₃", "structure": "Nb₄N₃ type, which is rock salt with ordered vacancies on a quarter of the nitrogen sites", "space_group": "I4/mmm (139)", "r²SCAN lattice constants, Å": [4.381, 4.381, 8.578], "r²SCAN bulk modulus, GPa": 324, "supercell": "112 sites, at least 12.26 Å from their images", "formation energy, eV per atom": {"r²SCAN": -1.06, "PBEsol": -1.1, "RPBE": -0.75, "optB86b-vdW": -1.09}, "r²SCAN mean Bader charges, e": {"Ta": 1.41, "N": -1.89}}, "sites": {"on the Ta site": {"solution energy, eV": {"against pure Ta": {"r²SCAN": -1.34, "PBEsol": -1.28, "RPBE": -1.29, "optB86b-vdW": -1.32}}, "agreement": "r²SCAN, PBEsol, RPBE and optB86b-vdW put it from -1.34 to -1.28 eV, a spread of 4% of r²SCAN's value.", "in r²SCAN": {"guest's nearest atoms' distances, Å": {"N": [2.24, 2.24, 2.24, 2.24, 2.3]}, "guest's Bader charge, e": 1.76, "guest's Bader volume, Å³": 11.5, "guest's moment, μB": 0.0, "relaxation volume, Å³": 2.9, "those distances in the perfect crystal, Å": {"N": [2.2, 2.2, 2.2, 2.2, 2.3]}, "guest's distance from the site, Å": 0.06, "largest move of a host atom, Å": 0.05, "strain energy of the fixed cell, eV": 0.01, "atoms around the guest (x y z from it, Å)": "N 2.23 0.00 0.08; N -2.23 0.00 0.08; N 0.00 -2.23 0.08; N 0.00 2.24 0.08; N 0.00 0.00 2.30; Ta -2.24 0.00 -2.07; Ta 0.00 -2.24 -2.07; Ta 0.00 2.24 -2.07; Ta 2.24 0.00 -2.07; Ta -2.20 -2.19 0.24; Ta 2.20 2.19 0.24; Ta 2.20 -2.20 0.24; Ta -2.20 2.20 0.24; Ta 2.20 0.00 2.24; Ta 0.00 -2.20 2.24; Ta 0.00 2.20 2.24; Ta -2.20 0.00 2.24", "each Wyckoff site's energy over the lowest, with the quicker settings, eV": [["4c", 0.76], ["4e", 0.0]]}}}, "notes_on_the_results": {"doubts": ["In r²SCAN this ideal crystal would gain by forming vacancies at any chemical potentials, so a real one probably differs from it, and nothing is given for an equilibrium."]}, "run_times": ["r²SCAN relaxation of the perfect supercell, in our DFT code (112 atoms): 73 s on 16 vCPUs (AMD EPYC).", "r²SCAN single points at the full cutoff, on the fine mesh with a search for lower electronic states, and on the coarse mesh, in our DFT code (112 atoms): 1,028 s on 16 vCPUs (AMD EPYC).", "single points in PBEsol, RPBE, optB86b-vdW, in our DFT code (112 atoms): 108 s on 8 vCPUs (AMD EPYC).", "relaxations of a reference crystal or molecule in each functional, in our DFT code, 8 runs (1 to 7 atoms): 5 to 128 s each on 8 vCPUs (AMD EPYC).", "a search for single sites' forms with the learned potential PET-MAD-S 1.6, which only proposes structures (112 atoms): 317 s on 4 vCPUs (AMD EPYC).", "r²SCAN relaxations of one site, in our DFT code (112 atoms): 349 s on 8 vCPUs (AMD EPYC 9755).", "r²SCAN single points at the full cutoff, on the fine mesh with a search for lower electronic states, and on the coarse mesh, in our DFT code (112 atoms): 52 s on one H100.", "single points in PBEsol, RPBE, optB86b-vdW, in our DFT code (112 atoms): 11 s on one H100."]}